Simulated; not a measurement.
{"material": "Cmcm BaPd(010) on P4mm BaTiO₃(100)", "family": "metals on semiconductors and insulators", "design": {"substrate": "BaTiO3", "film": "BaPd", "fit": 1}, "method": "One abrupt interface between two stoichiometric slabs in vacuum, at 0 K, with the film strained to the substrate. Indices are on the axes of each space group's standard setting. Each crystal was relaxed beforehand in r²SCAN+rVV10 in VASP. The learned potential PET-MAD ranked its faces and endings, and with D3 chose the arrangement, and but for magnetic metals and some other magnets set the film's thinning and inner displacements and each slab's far face, which DFT holds as they are. r²SCAN+rVV10 in our DFT code (PAW, 480 eV, dipole correction) relaxed up to 6 Å on each side of the interface, and the same atoms of each slab alone, for up to three pairs of endings. The values are those of the pair with the highest work of separation less the cost of its two cuts, which is the potential's less what the bare slabs gain in DFT. Band edges are those of the unstrained bulk crystals in HSE06, plus any spin–orbit shift from r²SCAN in VASP, lined up by the atoms' potentials in each slab's middle, and followed to the interface along any field there.", "check_against_measurements": {"summary": "The barriers were compared with published measurements on 249 pairs, whatever face was measured and with a pair's two barriers related by its measured gap, and were 0.45 eV off for electrons and 0.53 for holes (root mean square), with the largest misses on wide gaps. Their differences between two substrates under one metal beat predicting none, though for electrons only narrowly without the gaps of over 5 eV, but those between two metals on one substrate didn't: they were 0.44 eV off against 0.38, though 70% of those measured at 0.2 eV or more had the right sign. The works were compared with those of 62 pairs, mostly from liquid drops on ceramics or glass and then raised by 28% (the median by which the solid metals' calculated surface energies exceed their liquids' measured surface tensions), and were 0.76 J/m² too high on average, most of all on nitrides, SiC and diamond, and their differences were worse than predicting none (1.04 against 0.54 J/m²). The dipole is unchecked. Where two metals' barriers were calculated to differ by 0.65 eV or more, the measured difference was typically a third of that, so a ranking of metals is the calculation's, and may not hold in real contacts. The 25 electron barriers that were calculated at 0.6 eV or less, with 1.5 eV or more for holes, were 0.5 eV too low on average. About a fifth of the library was added after this comparison: most of its magnets, ordered alloys and semimetals, every crystal of over 24 atoms, and those with Pr, Nd or a noble gas. Eleven electron barriers with those metals, seven of them Cr's, were then 0.77 eV off, or 0.43 without Cr on BN, which was 2.2 eV too low. Three more were stopped unfinished.", "properties": {"electron barrier": {"bar": "missed, with an error in a change of substrate of 0.63 eV, against a bar of 0.40 and 1.31 for predicting no change", "least_change_taken_as_resolved": "0.65 eV"}, "hole barrier": {"bar": "missed, with an error in a change of substrate of 0.80 eV, against a bar of 0.40 and 1.71 for predicting no change", "least_change_taken_as_resolved": "0.8 eV"}}, "failed": {"a barrier's change between two metals on one substrate": "an error of 0.44 eV, against a bar of 0.40 and 0.38 for predicting no change", "work of separation": "an error in a change of 1.04 J/m², against a bar of 0.45 and 0.54 for predicting no change"}}, "known_limit": "Against measurements of liquid metals on crystals with a gap, this method's works of separation did worse than predicting no change. They are those of ideal, clean faces, and can be many times the measured ones, above all on diamond, SiC and nitrides.", "warnings": ["Nothing tests how far the two crystals would react in time, or whether this interface could be grown. Other faces, endings or oxygen contents can give very different values."], "caution": "Some of these results are doubtful; see the notes after them.", "substrate": {"formula": "BaTiO3", "space_group": "P4mm", "lattice_lengths_A": [3.976, 3.976, 4.038], "face": "(100)", "cells_in_the_ending": 1, "outer_planes_before_relaxing": "TiO₂, BaO at 2.0 Å", "on_the_relaxed_bare_face": "each element's outermost atom lies at a depth of 0.0 Å for O, 0.1 Å for Ti and 1.9 Å for Ba", "hse06_gap_eV": 3.28, "r2scan_rvv10_gap_without_spin_orbit_coupling_eV": 2.21, "spin_orbit_coupling_included": true, "bare_ionisation_energy_eV": 7.46, "bare_electron_affinity_eV": 4.17}, "film": {"formula": "BaPd", "space_group": "Cmcm", "lattice_lengths_A": [4.395, 11.812, 4.611], "face": "(010)", "cells_in_the_ending": 1, "outer_planes_before_relaxing": "Ba, Pd at 0.8 Å, Pd at 2.5 Å", "on_the_relaxed_bare_face": "each element's outermost atom lies at a depth of 0.0 Å for Ba and 1.0 Å for Pd", "note": "The lattice lengths are the unstrained crystal's, and the bare levels the strained film's.", "bare_work_function_eV": 2.19}, "fit": "4 cells of BaPd(010) on 5 of BaTiO₃(100), with [100] along [02-1], in 80.3 Å² and 157 atoms; the film is strained by +1.6% and −2.5% in the plane and +0.9% along its normal", "values": {"electron_barrier_eV": 0.07, "hole_barrier_eV": 3.21, "work_of_separation_J_per_m2": 1.39, "shortest_distance_across_A": 2.7, "interface_dipole_eV": -2.05}, "standard_errors": {"electron_barrier_eV": 0.2, "hole_barrier_eV": 0.2, "interface_dipole_eV": 0.2}, "definitions": {"electron_barrier_eV": "The substrate's conduction edge less the Fermi level.", "hole_barrier_eV": "The Fermi level less the substrate's valence edge.", "work_of_separation_J_per_m2": "The energy to part the interface into two relaxed slabs, with the film still strained.", "shortest_distance_across_A": "The shortest distance between an atom of the substrate and one of the film.", "interface_dipole_eV": "How far joining raises the film's levels against the substrate's, from where a common vacuum level puts them.", "standard_errors": "Rough allowances for tied endings, a field in a slab, charge in r²SCAN's bands or a semimetal's gap on the k-mesh. They aren't statistical, and leave out the method's own error."}, "search": ["the learned potential PET-MAD, with D3's dispersion, relaxed 32 placings of 2 pairs of endings, and has a work of separation of 1.40 J/m² for this one", "BaTiO₃ ends, before relaxing and in one cell of its face, in TiO₂, BaO at 2.0 Å", "BaPd ends, before relaxing and in one cell of its face, in Ba, Pd at 0.8 Å, Pd at 2.5 Å"], "other_endings": ["in the same DFT with BaTiO₃ ending in BaO, TiO₂ at 2.0 Å, which ranks 0.98 J/m² behind: electron barrier 0.22 eV, hole barrier 3.06 eV, dipole +1.43 eV and work of separation 0.41 J/m², with a bare ionisation energy of 3.83 eV for BaTiO₃ and Ba–O nearest across (its joined cell's furthest atom, of Ba, moved 0.46 Å; less sure, for charge in r²SCAN's own bands)"], "bonding": "shortest distance across 2.70 Å (Ba–O, the film's atom first); contacts within 1.17 times their covalent radii and 0.7 Å of both atoms' shortest: Ba–O 19.9 per nm² at 2.70–2.87 Å, Pd–Ti 3.7 per nm² at 2.98–3.33 Å", "structure": {"cell_A": [[-7.952, 4.038, 0.0], [-3.976, -8.076, 0.0], [0.0, 0.0, 43.2]], "symbols": "Ba O Ti O O Ba O Ti O O Ba O Ti O O Ba O Ti O O Ba O Ti O O Ba O Ti O O Ba O Ti O O Ba O Ti O O Ba O Ti O O Ba O Ti O O Ba O Ti O O Ba O Ti O O Ba O Ti O O Ba O Ti O O Ba O Ti O O Ba O Ti O O Ba O Ti O O Ba O Ti O O Ba O Ti O O Ba O Ti O O Ba O Ti O O Ba O Ti O O Ba O Ti O O Ba O Ti O O Ba O Ti O O Ba Pd Pd Ba Ba Pd Pd Ba Ba Pd Pd Ba Ba Pd Pd Ba Ba Pd Pd Ba Ba Pd Pd Ba Ba Pd Pd Ba Ba Pd Pd Ba", "substrate_atoms": 125, "positions_from_the_learned_potential_A": [[-7.94, -4.02, 6.87], [-5.97, -2.07, 6.83], [-5.95, -1.96, 8.72], [-5.97, -0.07, 8.73], [-7.96, -2.06, 8.74], [-7.95, -4.02, 10.78], [-5.97, -2.07, 10.77], [-5.96, -1.95, 12.74], [-5.96, -0.08, 12.74], [-7.95, -2.06, 12.74], [-7.95, -4.03, 14.72], [-5.96, -2.06, 14.72], [-5.96, -1.95, 16.71], [-5.96, -0.08, 16.71], [-7.95, -2.06, 16.71], [-7.95, -4.03, 18.7], [-5.96, -2.06, 18.7], [-5.98, -1.98, 20.6], [-5.96, -0.06, 20.7], [-7.94, -2.06, 20.73], [-7.95, -4.05, 22.69], [-5.94, -2.01, 22.72], [-6.01, -1.99, 24.52], [-5.94, -0.07, 24.86], [-7.95, -2.04, 24.72], [-7.94, 0.02, 6.87], [-5.97, 1.97, 6.83], [-5.95, 2.07, 8.72], [-9.94, -4.11, 8.73], [-7.96, 1.98, 8.74], [-7.95, 0.01, 10.78], [-5.97, 1.97, 10.77], [-5.96, 2.09, 12.74], [-9.94, -4.12, 12.74], [-7.95, 1.97, 12.74], [-7.95, 0.01, 14.72], [-5.96, 1.97, 14.72], [-5.96, 2.09, 16.71], [-9.94, -4.12, 16.71], [-7.95, 1.97, 16.71], [-7.95, 0.01, 18.7], [-5.96, 1.97, 18.7], [-5.97, 2.04, 20.6], [-9.94, -4.11, 20.72], [-7.95, 1.98, 20.72], [-7.99, 0.01, 22.68], [-5.97, 1.93, 22.72], [-5.94, 2.0, 24.52], [-9.94, -4.12, 24.69], [-7.86, 1.92, 24.89], [-3.97, -4.02, 6.87], [-2.0, -2.07, 6.83], [-1.97, -1.96, 8.72], [-1.99, -0.07, 8.73], [-3.98, -2.06, 8.74], [-3.97, -4.02, 10.78], [-1.99, -2.07, 10.77], [-1.99, -1.95, 12.74], [-1.99, -0.08, 12.74], [-3.98, -2.06, 12.74], [-3.98, -4.03, 14.72], [-1.99, -2.06, 14.72], [-1.99, -1.95, 16.71], [-1.99, -0.08, 16.71], [-3.98, -2.06, 16.71], [-3.98, -4.03, 18.7], [-1.99, -2.06, 18.7], [-2.0, -2.0, 20.62], [-1.98, -0.08, 20.72], [-3.96, -2.06, 20.72], [-3.94, -4.02, 22.67], [-1.97, -2.07, 22.83], [-2.03, -1.95, 24.75], [-1.93, -0.06, 24.85], [-3.99, -2.02, 24.87], [-3.97, 0.02, 6.87], [-5.97, -6.11, 6.83], [-5.95, -6.0, 8.72], [-5.97, -4.11, 8.73], [-3.98, 1.98, 8.74], [-3.97, 0.01, 10.78], [-5.97, -6.1, 10.77], [-5.96, -5.99, 12.74], [-5.96, -4.12, 12.74], [-3.98, 1.97, 12.74], [-3.98, 0.01, 14.72], [-5.96, -6.1, 14.72], [-5.96, -5.99, 16.71], [-5.96, -4.12, 16.71], [-3.98, 1.97, 16.71], [-3.98, 0.01, 18.7], [-5.96, -6.1, 18.7], [-5.97, -6.02, 20.6], [-5.96, -4.11, 20.71], [-3.96, 1.98, 20.72], [-3.95, -0.04, 22.66], [-5.91, -6.11, 22.72], [-5.95, -5.99, 24.52], [-5.92, -4.08, 24.68], [-3.92, 1.94, 24.73], [-3.97, -8.06, 6.87], [-9.95, -2.07, 6.83], [-9.92, -1.96, 8.72], [-9.94, -0.07, 8.73], [-3.98, -6.1, 8.74], [-3.97, -8.06, 10.78], [-9.94, -2.07, 10.77], [-9.94, -1.95, 12.74], [-9.94, -0.08, 12.74], [-3.98, -6.1, 12.74], [-3.98, -8.06, 14.72], [-9.94, -2.06, 14.72], [-9.94, -1.95, 16.71], [-9.94, -0.08, 16.71], [-3.98, -6.1, 16.71], [-3.98, -8.06, 18.7], [-9.94, -2.06, 18.7], [-9.96, -2.0, 20.6], [-9.93, -0.07, 20.71], [-3.97, -6.1, 20.7], [-0.03, -0.05, 22.67], [-9.99, -2.05, 22.72], [-9.97, -2.06, 24.52], [-10.0, -0.18, 24.86], [-3.99, -6.14, 24.91], [-7.99, -4.1, 36.37], [-5.01, -3.09, 35.4], [-6.0, -5.12, 33.85], [-7.0, -2.09, 33.02], [-6.22, -5.12, 30.4], [-6.97, -2.36, 29.5], [-8.07, -4.16, 27.92], [-8.12, -0.29, 26.73], [-6.0, -0.06, 36.37], [-3.02, 0.94, 35.4], [-4.01, -1.08, 33.85], [-5.01, 1.95, 33.02], [-3.98, -1.24, 30.51], [-5.09, 2.16, 29.61], [-5.97, -0.11, 28.73], [-7.6, 3.84, 26.78], [-4.01, -6.12, 36.37], [-8.98, -1.07, 35.4], [-9.98, -3.1, 33.85], [-3.02, -4.11, 33.02], [-9.79, -3.07, 30.39], [-2.75, -3.97, 29.69], [-4.05, -6.1, 28.83], [-4.29, -3.92, 26.76], [-2.03, -2.08, 36.37], [-7.0, 2.96, 35.4], [-7.99, 0.94, 33.85], [-1.04, -0.07, 33.02], [-8.01, 1.07, 30.49], [-1.28, -0.2, 29.69], [-2.0, -2.07, 27.85], [-3.77, 0.32, 26.81]], "relaxed_positions_A": [[-7.94, -4.02, 6.87], [-5.97, -2.07, 6.83], [-5.95, -1.96, 8.72], [-5.97, -0.07, 8.73], [-7.96, -2.06, 8.74], [-7.95, -4.02, 10.78], [-5.97, -2.07, 10.77], [-5.96, -1.95, 12.74], [-5.96, -0.08, 12.74], [-7.95, -2.06, 12.74], [-7.95, -4.03, 14.72], [-5.96, -2.06, 14.72], [-5.96, -1.95, 16.71], [-5.96, -0.08, 16.71], [-7.95, -2.06, 16.71], [-7.95, -4.03, 18.7], [-5.96, -2.06, 18.7], [-5.97, -1.98, 20.65], [-5.96, -0.08, 20.72], [-7.95, -2.07, 20.73], [-7.94, -4.04, 22.66], [-5.95, -2.05, 22.77], [-6.04, -2.02, 24.64], [-5.95, -0.13, 24.88], [-7.99, -2.03, 24.69], [-7.94, 0.02, 6.87], [-5.97, 1.97, 6.83], [-5.95, 2.07, 8.72], [-9.94, -4.11, 8.73], [-7.96, 1.98, 8.74], [-7.95, 0.01, 10.78], [-5.97, 1.97, 10.77], [-5.96, 2.09, 12.74], [-9.94, -4.12, 12.74], [-7.95, 1.97, 12.74], [-7.95, 0.01, 14.72], [-5.96, 1.97, 14.72], [-5.96, 2.09, 16.71], [-9.94, -4.12, 16.71], [-7.95, 1.97, 16.71], [-7.95, 0.01, 18.7], [-5.96, 1.97, 18.7], [-5.96, 2.06, 20.63], [-9.94, -4.11, 20.72], [-7.94, 1.97, 20.73], [-7.95, 0.02, 22.69], [-5.96, 1.96, 22.76], [-5.92, 2.12, 24.59], [-9.94, -4.09, 24.68], [-7.85, 1.96, 24.91], [-3.97, -4.02, 6.87], [-2.0, -2.07, 6.83], [-1.97, -1.96, 8.72], [-1.99, -0.07, 8.73], [-3.98, -2.06, 8.74], [-3.97, -4.02, 10.78], [-1.99, -2.07, 10.77], [-1.99, -1.95, 12.74], [-1.99, -0.08, 12.74], [-3.98, -2.06, 12.74], [-3.98, -4.03, 14.72], [-1.99, -2.06, 14.72], [-1.99, -1.95, 16.71], [-1.99, -0.08, 16.71], [-3.98, -2.06, 16.71], [-3.98, -4.03, 18.7], [-1.99, -2.06, 18.7], [-1.99, -1.99, 20.63], [-1.99, -0.09, 20.72], [-3.96, -2.07, 20.73], [-3.96, -4.01, 22.67], [-1.96, -2.06, 22.84], [-2.03, -1.95, 24.72], [-1.95, -0.07, 24.87], [-3.94, -2.07, 24.88], [-3.97, 0.02, 6.87], [-5.97, -6.11, 6.83], [-5.95, -6.0, 8.72], [-5.97, -4.11, 8.73], [-3.98, 1.98, 8.74], [-3.97, 0.01, 10.78], [-5.97, -6.1, 10.77], [-5.96, -5.99, 12.74], [-5.96, -4.12, 12.74], [-3.98, 1.97, 12.74], [-3.98, 0.01, 14.72], [-5.96, -6.1, 14.72], [-5.96, -5.99, 16.71], [-5.96, -4.12, 16.71], [-3.98, 1.97, 16.71], [-3.98, 0.01, 18.7], [-5.96, -6.1, 18.7], [-5.96, -6.02, 20.62], [-5.96, -4.12, 20.72], [-3.97, 1.96, 20.73], [-3.99, -0.03, 22.68], [-5.92, -6.13, 22.73], [-5.98, -6.0, 24.53], [-5.92, -4.14, 24.69], [-3.93, 1.9, 24.74], [-3.97, -8.06, 6.87], [-9.95, -2.07, 6.83], [-9.92, -1.96, 8.72], [-9.94, -0.07, 8.73], [-3.98, -6.1, 8.74], [-3.97, -8.06, 10.78], [-9.94, -2.07, 10.77], [-9.94, -1.95, 12.74], [-9.94, -0.08, 12.74], [-3.98, -6.1, 12.74], [-3.98, -8.06, 14.72], [-9.94, -2.06, 14.72], [-9.94, -1.95, 16.71], [-9.94, -0.08, 16.71], [-3.98, -6.1, 16.71], [-3.98, -8.06, 18.7], [-9.94, -2.06, 18.7], [-9.94, -1.98, 20.62], [-9.93, -0.07, 20.72], [-3.98, -6.11, 20.7], [-0.02, -0.03, 22.66], [-9.99, -2.03, 22.73], [-9.92, -2.02, 24.53], [-9.95, -0.15, 24.88], [-3.99, -6.14, 24.92], [-7.93, -3.91, 36.24], [-4.95, -2.9, 35.26], [-5.95, -4.92, 33.72], [-6.95, -1.9, 32.88], [-6.45, -4.92, 29.94], [-6.84, -2.89, 27.38], [-8.72, -4.84, 27.5], [-7.96, -0.07, 26.72], [-5.95, 0.13, 36.24], [-2.97, 1.14, 35.26], [-3.96, -0.88, 33.72], [-4.96, 2.14, 32.88], [-3.93, -1.14, 30.49], [-5.38, 1.47, 29.35], [-6.53, -1.21, 29.41], [-7.75, 4.01, 26.77], [-3.96, -5.93, 36.24], [-8.93, -0.88, 35.26], [-9.92, -2.9, 33.72], [-2.97, -3.91, 32.88], [-9.34, -2.91, 29.96], [-2.61, -3.82, 29.64], [-3.95, -6.03, 29.61], [-4.09, -4.07, 26.73], [-1.97, -1.89, 36.24], [-6.94, 3.16, 35.26], [-7.94, 1.14, 33.72], [-0.98, 0.12, 32.88], [-8.0, 1.38, 30.45], [-1.49, -0.04, 29.53], [-1.97, -2.01, 27.75], [-4.01, 0.09, 26.75]], "largest_force_eV_per_A": 0.059}, "notes_on_the_results": {"warnings": ["The Fermi level has reached r²SCAN's own conduction band, whose carriers hold it back, so the barriers are less sure. The edges are read just behind the relaxed atoms.", "The joined cell has rearranged, moving an atom of Pd in BaPd by 2.3 Å, and another search could end elsewhere.", "In the joined cell, through much of the slab of BaPd, some distances between neighbours have changed by about 0.7 Å beyond any strain, so it may no longer have the structure that is named."]}, "run_times": ["structure search with the learned potential PET-MAD and D3 (157 atoms): 379 s on 16 vCPUs (AMD EPYC).", "r²SCAN+rVV10 potentials and edges of a bulk crystal in our DFT code (5 atoms): 7 s on 16 vCPUs (Intel Xeon).", "HSE06 band edges of a bulk crystal in our DFT code (5 atoms): 14 s on 16 vCPUs (Intel Xeon).", "r²SCAN+rVV10 relaxation of a slab in our DFT code, 3 runs (32 to 157 atoms): 44 to 3,300 s each on 16 vCPUs (AMD EPYC).", "r²SCAN+rVV10 single point of a slab in our DFT code, 3 runs (32 to 157 atoms): 95 to 3,390 s each on 16 vCPUs (AMD EPYC, Intel Xeon).", "r²SCAN+rVV10 relaxation of a slab in our DFT code, 2 runs (125 atoms): 86 to 93 s each on 16 vCPUs (AMD EPYC).", "r²SCAN+rVV10 single point of a slab in our DFT code, 2 runs (125 atoms): 180 to 419 s each on 16 vCPUs (Intel Xeon)."]}